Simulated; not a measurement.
{"formula": "Fr4P2S6", "space_group": "C2/m", "property": "Bader charges", "method": {"name": "r²SCAN+rVV10, with Bader's analysis of the density", "program": "our DFT code", "known_error": "In our tests on over 100 crystals, our DFT code's and VASP's mean charges of an element differed by 0.01 e in the median, and by about 0.3 e at most, in perchlorates, where our DFT code's match a calculation with all the electrons."}, "notes": ["A Bader charge is not an oxidation state: in a salt it's usually smaller, and in an alloy it also counts how the atoms share the space.", "Our own script averages the atoms' charges, and gives any maximum of the density on a bond between two like atoms of a non-metal or metalloid to those atoms.", "The values leave out spin–orbit coupling.", "The remaining notes are on the crystal's structure and ground state.", "Nearly all the compounds of Fr from which the hull is built are copies of like elements' compounds, so a missing competing phase is likelier than usual.", "The gap in r²SCAN+rVV10 is typically 20 to 30% too narrow, by our tests."], "values": {"mean_charges_e": {"Fr": 0.83, "P": 1.39, "S": -1.02}, "mean_basin_volumes_Å3": {"Fr": 44.1, "P": 11.4, "S": 35.7}}, "structure": {"cell": {"a": 8.474, "b": 13.127, "c": 8.591, "beta": 109.63}, "sites": [["Fr", "4g", 0, 0.1532, 0], ["Fr", "4h", 0, 0.2949, 0.5], ["P", "4i", 0.445, 0, 0.8575], ["S", "4i", 0.3554, 0, 0.2225], ["S", "8j", 0.1972, 0.3725, 0.2097]], "relaxed_in": "r²SCAN+rVV10", "starting_structure": "a guess, made by putting other elements into another crystal's structure, with its cell estimated from like compounds, by learned potentials and a fit to DFT's volumes"}, "ground_state": {"method": "r²SCAN+rVV10", "program": "our DFT code", "energy_above_hull_meV_per_atom": 44, "magnetic_order": "none"}, "notes_on_the_results": {"notes": ["The basins leave out 8% of the cell, where the density is under 0.001 electrons per bohr³."]}, "run_times": {"this_property": ["Our DFT code, r²SCAN+rVV10 single point with Bader charges (12 atoms, 100 k-points): 22 s on 16 vCPUs (Intel Xeon)."]}}